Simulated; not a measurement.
{"material": "amorphous Ge₃₃As₁₄Si₈Se₄₅", "family": "chalcogenide glasses", "design": {"Ge": 33, "As": 14, "Sb": 0, "Si": 8, "Ga": 0, "chalcogens": {"Se": 100}}, "nominal_atomic_percent": {"Ge": 33, "As": 14, "Si": 8, "Se": 45.0}, "method": "One small cell of this glass, which a learned potential quenched from the melt. r²SCAN-D3 in the DFT code relaxed the atoms without spin, in a cell whose volume the potential had set, and HSE06 was run on the result. A gap lies between a cell's highest filled and lowest empty levels at Γ. The gap without tail states leaves about four orbitals per hundred atoms out of each band. The formation energy is from the elements' crystals, with no correction. The quench is many orders of magnitude faster than any real melt's, and the glass has no hydrogen or pores, so a deposited film may be denser or lighter. This composition may crystallise or unmix when it is really melted. In tests r²SCAN-D3 lowered the potential's resting cells by 20 to 75 meV/atom, so the potential's structures are approximate.", "check_against_measurements": "None of these values has been checked against measurements.", "atoms_in_the_cell": {"As": 12, "Ge": 26, "Se": 36, "Si": 6}, "shows_crystalline_order": false, "formation_energy_ev_per_atom": -0.12, "r2scan_gap_ev": 0.253, "r2scan_gap_without_tail_states_ev": 1.497, "hse06_gap_ev": 0.428, "hse06_gap_without_tail_states_ev": 1.904, "relaxation": {"converged": true, "steps": 8, "energy_change_ev": -1.36, "largest_force_left_ev_per_angstrom": 0.057}, "structure_from_the_learned_potential": {"cubic_cell_side_angstrom": 13.036, "positions_angstrom": {"As": [[12.098, 9.907, 0.334], [5.103, 2.358, 6.25], [6.973, 3.754, 7.01], [5.239, 4.866, 8.531], [0.206, 4.117, 4.202], [1.597, 3.828, 2.084], [3.797, 3.668, 3.199], [10.992, 2.077, 2.856], [3.73, 2.935, 8.247], [11.717, 7.603, 4.483], [5.775, 11.363, 2.488], [11.196, 7.598, 0.888]], "Ge": [[9.458, 6.84, 3.834], [6.136, 4.345, 10.935], [2.352, 11.923, 4.08], [12.079, 6.693, 6.783], [6.219, 1.775, 1.508], [6.724, 7.908, 11.475], [12.356, 9.983, 4.038], [0.639, 9.501, 11.318], [4.137, 9.253, 8.17], [11.4, 3.855, 10.333], [10.436, 11.551, 4.065], [9.128, 6.494, 8.307], [4.565, 1.416, 10.177], [6.995, 5.215, 4.96], [6.599, 11.243, 9.604], [1.518, 6.202, 7.033], [0.681, 6.437, 3.652], [12.272, 7.673, 10.306], [0.179, 0.286, 6.26], [11.136, 0.713, 4.935], [4.727, 11.46, 4.816], [3.16, 9.336, 10.825], [4.886, 5.924, 3.573], [5.826, 13.027, 6.443], [3.519, 6.778, 8.493], [8.242, 12.639, 6.85]], "Se": [[8.872, 9.169, 11.473], [9.406, 11.71, 1.907], [2.351, 7.378, 5.022], [11.016, 0.305, 11.377], [1.551, 6.164, 1.457], [7.325, 1.405, 3.618], [0.2, 5.535, 9.974], [5.998, 5.855, 1.331], [4.452, 0.125, 1.583], [6.873, 2.133, 10.12], [6.202, 11.672, 11.917], [4.491, 9.538, 1.512], [7.931, 7.369, 5.621], [9.576, 1.557, 6.51], [12.644, 0.638, 1.84], [8.913, 4.576, 3.571], [0.816, 10.815, 5.822], [0.147, 1.525, 8.404], [10.604, 4.855, 7.184], [1.418, 0.954, 11.772], [4.937, 9.308, 5.733], [9.371, 5.501, 10.931], [8.188, 1.606, 0.154], [2.096, 1.081, 5.073], [11.907, 3.643, 12.82], [1.688, 3.983, 6.101], [4.696, 12.254, 8.472], [3.962, 3.634, 12.191], [0.271, 11.07, 9.475], [8.785, 10.701, 5.528], [11.071, 8.356, 8.259], [0.711, 9.876, 2.073], [3.231, 6.931, 10.878], [6.467, 8.883, 9.044], [9.069, 8.165, 1.912], [8.735, 12.065, 9.109]], "Si": [[10.313, 7.45, 11.693], [9.021, 0.893, 2.146], [12.441, 1.469, 12.749], [5.01, 3.83, 1.158], [12.995, 0.148, 10.211], [5.105, 9.707, 12.331]]}}, "structure_relaxed_by_dft": {"cubic_cell_side_angstrom": 13.036, "positions_angstrom": {"As": [[11.98, 9.666, 0.35], [5.021, 2.445, 6.234], [6.874, 4.022, 6.956], [5.135, 4.798, 8.545], [0.307, 4.175, 4.128], [1.731, 3.988, 2.044], [3.902, 3.878, 3.154], [11.093, 2.161, 2.849], [3.678, 2.857, 8.261], [11.763, 7.645, 4.644], [5.897, 11.415, 2.535], [11.146, 7.319, 0.917]], "Ge": [[9.477, 6.963, 3.915], [6.204, 4.448, 10.994], [2.361, 11.955, 3.913], [12.181, 6.659, 6.98], [6.21, 1.831, 1.494], [6.55, 7.712, 11.405], [12.256, 10.019, 4.037], [0.581, 9.354, 11.374], [4.13, 9.341, 8.222], [11.383, 3.772, 10.403], [10.345, 11.574, 4.055], [9.102, 6.268, 8.277], [4.613, 1.517, 10.335], [6.857, 5.405, 4.821], [6.563, 11.293, 9.687], [1.651, 6.317, 6.914], [0.683, 6.516, 3.638], [12.185, 7.533, 10.425], [0.206, 0.212, 6.119], [11.119, 0.72, 4.861], [4.692, 11.444, 4.775], [3.146, 9.259, 10.942], [4.937, 6.233, 3.22], [5.75, 0.063, 6.387], [3.659, 6.84, 8.351], [8.172, 12.654, 6.805]], "Se": [[8.776, 8.981, 11.564], [9.478, 11.796, 1.887], [2.316, 7.594, 4.962], [11.043, 0.196, 11.458], [1.443, 6.368, 1.424], [7.38, 1.556, 3.59], [0.167, 5.476, 10.056], [6.281, 5.758, 1.126], [4.447, 0.143, 1.685], [6.916, 2.236, 10.195], [6.048, 11.69, 11.956], [4.643, 9.51, 1.637], [7.874, 7.535, 5.544], [9.575, 1.508, 6.469], [12.8, 0.705, 1.893], [8.946, 4.686, 3.694], [0.718, 10.801, 5.827], [0.164, 1.215, 8.317], [10.753, 4.801, 7.128], [1.41, 0.802, 11.668], [5.032, 9.382, 5.913], [9.393, 5.289, 10.877], [8.198, 1.575, 0.136], [2.22, 1.032, 5.18], [11.925, 3.561, 12.884], [1.686, 4.066, 6.11], [4.72, 12.296, 8.459], [3.916, 3.645, 12.141], [0.061, 10.811, 9.496], [8.734, 10.712, 5.523], [10.962, 8.229, 8.334], [0.621, 9.864, 2.083], [3.323, 6.867, 10.72], [6.428, 8.943, 9.127], [9.153, 8.251, 1.953], [8.644, 12.154, 9.084]], "Si": [[10.205, 7.259, 11.749], [9.1, 0.993, 2.131], [12.499, 1.406, 12.765], [5.015, 3.887, 1.089], [12.936, 12.936, 10.201], [5.156, 9.59, 12.397]]}}, "run_times": ["a learned potential's quench at 0.5 K/ps in LAMMPS, 4 melts to a run, 4 runs (400 atoms): 4,692 to 4,844 s each on 4 vCPUs (Intel Xeon).", "a learned potential's quench of 6 small cells in LAMMPS (82 atoms): 231 s on 4 vCPUs (AMD EPYC).", "r²SCAN-D3 relaxation, 6 runs (77 to 83 atoms): 86 to 623 s each on 16 vCPUs (AMD EPYC, Intel Xeon).", "r²SCAN-D3 single point, 6 runs (77 to 83 atoms): 9 to 23 s each on 16 vCPUs (AMD EPYC, Intel Xeon).", "HSE06 single point, 6 runs (77 to 83 atoms): 21 to 58 s each on 16 vCPUs (AMD EPYC, Intel Xeon)."]}